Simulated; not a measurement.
{"formula": "Fr3NaLi2(BO3)2", "space_group": "P-1", "property": "Bader charges", "method": {"name": "r²SCAN, with Bader's analysis of the density", "program": "our DFT code", "known_error": "In our tests on over 100 crystals, our DFT code's and VASP's mean charges of an element differed by 0.01 e in the median, and by about 0.3 e at most, in perchlorates, where our DFT code's match a calculation with all the electrons."}, "notes": ["A Bader charge is not an oxidation state: in a salt it's usually smaller, and in an alloy it also counts how the atoms share the space.", "Our own script averages the atoms' charges, and gives any maximum of the density on a bond between two like atoms of a non-metal or metalloid to those atoms.", "The values leave out spin–orbit coupling.", "The remaining notes are on the crystal's structure and ground state.", "Nearly all the compounds of Fr from which the hull is built are copies of like elements' compounds, so a missing competing phase is likelier than usual.", "The gap in r²SCAN is typically 20 to 30% too narrow, by our tests."], "structure": {"cell": {"a": 6.758, "b": 7.441, "c": 10.541, "alpha": 96.89, "beta": 101.1, "gamma": 104.71}, "sites": [["Fr", "2i", 0.151, 0.2685, 0.4257], ["Fr", "2i", 0.2857, 0.7762, 0.3634], ["Fr", "2i", 0.3189, 0.697, 0.0126], ["Na", "2i", 0.1733, 0.1723, 0.0799], ["Li", "2i", 0.2783, 0.399, 0.7441], ["Li", "2i", 0.2991, 0.9083, 0.742], ["B", "2i", 0.1546, 0.1295, 0.8149], ["B", "2i", 0.4674, 0.6871, 0.7268], ["O", "2i", 0.1256, 0.2935, 0.8735], ["O", "2i", 0.1493, 0.9739, 0.8748], ["O", "2i", 0.2055, 0.1242, 0.6915], ["O", "2i", 0.2517, 0.6291, 0.6711], ["O", "2i", 0.4278, 0.1219, 0.2498], ["O", "2i", 0.4325, 0.4449, 0.2348]], "relaxed_in": "r²SCAN", "starting_structure": "a guess, made by putting other elements into another crystal's structure, with its cell estimated from like compounds, by learned potentials and a fit to DFT's volumes"}, "values": {"mean_charges_e": {"Fr": 0.86, "Na": 0.88, "Li": 0.89, "B": 2.36, "O": -1.66}, "mean_basin_volumes_Å3": {"Fr": 38.2, "Na": 9.0, "Li": 3.1, "B": 1.7, "O": 18.9}}, "ground_state": {"method": "r²SCAN", "program": "our DFT code", "energy_above_hull_meV_per_atom": 0, "magnetic_order": "none"}, "run_times": {"this_property": ["Our DFT code, r²SCAN single point with Bader charges (28 atoms, 90 k-points): 52 s on 16 vCPUs (Intel Xeon)."]}}